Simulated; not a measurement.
{"material": "Pbca PdSe₂(001) on P3₁21 Te(10-10)", "family": "junctions of semiconductors and insulators", "design": {"substrate": "Te", "film": "PdSe2", "fit": 1}, "method": "One abrupt interface between two stoichiometric slabs in vacuum, at 0 K, with the film strained to the substrate. Indices are on the axes of each space group's standard setting. Each crystal was relaxed beforehand in r²SCAN+rVV10 in VASP. The learned potential PET-MAD ranked its faces and endings, and with D3 chose the arrangement, and but for magnetic metals and some other magnets set the film's thinning and inner displacements and each slab's far face, which DFT holds as they are. r²SCAN+rVV10 in our DFT code (PAW, 480 eV, dipole correction) relaxed up to 6 Å on each side of the interface, and the same atoms of each slab alone, for up to three pairs of endings. The values are those of the pair with the highest work of separation less the cost of its two cuts, which is the potential's less what the bare slabs gain in DFT. Band edges are those of the unstrained bulk crystals in HSE06, plus any spin–orbit shift, lined up by the atoms' potentials in each slab's middle, and followed to the interface along any field there. The spin–orbit shifts of Te and PdSe₂ are HSE06's own, on that build. They're how far the whole zone's edges move, against the mean potential, when the coupling is turned on.", "check_against_measurements": {"summary": "The valence offsets were compared with published measurements on 103 pairs, whatever face was measured, and the conduction offsets on 40, many of them derived from measured gaps. They were 0.91 and 0.93 eV off (root mean square). Half of the valence offsets were within 0.38 eV, but 19 missed by over 1 eV, and the worst by 3.9 eV. Sorted afterwards, those with a face that is said to be made neutral by a partly filled plane, or with a warning of a field, did no better than predicting no change, and those with a gap of over 6 eV were about 1.2 eV off. The work and the dipole are unchecked. About a fifth of the library was added after this comparison: most of its magnets, ordered alloys and semimetals, every crystal of over 24 atoms, and those with Pr, Nd or a noble gas.", "properties": {"valence offset": {"bar": "missed, with a mean error in a change of 0.92 eV, against a bar of 0.35 and 1.76 for predicting no change", "least_change_taken_as_resolved": "0.95 eV"}, "conduction offset": {"bar": "missed, with a mean error in a change of 0.70 eV, against a bar of 0.35 and 1.42 for predicting no change", "least_change_taken_as_resolved": "0.95 eV"}}}, "warnings": ["Nothing tests how far the two crystals would react in time, or whether this interface could be grown. Other faces, endings or oxygen contents can give very different values."], "caution": "Some of these results are doubtful; see the notes after them.", "substrate": {"formula": "Te", "space_group": "P3_121", "lattice_lengths_A": [4.467, 4.467, 5.95], "face": "(10-10)", "cells_in_the_ending": 1, "outer_planes_before_relaxing": "Te, Te at 1.0 Å, Te at 2.1 Å", "hse06_gap_eV": 0.36, "r2scan_rvv10_gap_without_spin_orbit_coupling_eV": 0.34, "spin_orbit_coupling_included": true, "bare_ionisation_energy_eV": 4.66, "bare_electron_affinity_eV": 4.31}, "film": {"formula": "PdSe2", "space_group": "Pbca", "lattice_lengths_A": [5.777, 5.901, 7.745], "face": "(001)", "cells_in_the_ending": 1, "outer_planes_before_relaxing": "Se₂, Pd₂ at 0.7 Å, Se₂ at 1.4 Å", "on_the_relaxed_bare_face": "each element's outermost atom lies at a depth of 0.0 Å for Se and 0.7 Å for Pd", "note": "The lattice lengths are the unstrained crystal's, and the bare levels the strained film's.", "hse06_gap_eV": 0.6, "r2scan_rvv10_gap_without_spin_orbit_coupling_eV": 0.07, "spin_orbit_coupling_included": true, "bare_ionisation_energy_eV": 5.15, "bare_electron_affinity_eV": 4.55}, "fit": "3 cells of PdSe₂(001) on 4 of Te(10-10), with [100] along [0001], in 106.3 Å² and 180 atoms; the film is strained by +3.0% and +0.9% in the plane and −3.9% along its normal", "values": {"valence_offset_eV": -0.44, "conduction_offset_eV": -0.2, "work_of_separation_J_per_m2": 0.38, "shortest_distance_across_A": 3.32, "interface_dipole_eV": 0.05, "alignment": "staggered (type II), with the lower conduction edge in PdSe₂ and the higher valence edge in Te"}, "standard_errors": {}, "definitions": {"valence_offset_eV": "The film's valence edge less the substrate's.", "conduction_offset_eV": "The film's conduction edge less the substrate's.", "work_of_separation_J_per_m2": "The energy to part the interface into two relaxed slabs, with the film still strained.", "shortest_distance_across_A": "The shortest distance between an atom of the substrate and one of the film.", "interface_dipole_eV": "How far joining raises the film's levels against the substrate's, from where a common vacuum level puts them."}, "search": ["the learned potential PET-MAD, with D3's dispersion, relaxed 32 placings, and has a work of separation of 0.40 J/m² for this one", "Te ends, before relaxing and in one cell of its face, in Te, Te at 1.0 Å, Te at 2.1 Å", "PdSe₂ ends, before relaxing and in one cell of its face, in Se₂, Pd₂ at 0.7 Å, Se₂ at 1.4 Å"], "other_endings": [], "bonding": "shortest distance across 3.32 Å (Se–Te, the film's atom first); contacts within 1.17 times their covalent radii and 0.7 Å of both atoms' shortest: none", "structure": {"cell_A": [[0.0, 5.95, 0.0], [-17.866, 0.0, 0.0], [0.0, 0.0, 57.6]], "symbols": "Te Te Te Te Te Te Te Te Te Te Te Te Te Te Te Te Te Te Te Te Te Te Te Te Te Te Te Te Te Te Te Te Te Te Te Te Te Te Te Te Te Te Te Te Te Te Te Te Te Te Te Te Te Te Te Te Te Te Te Te Te Te Te Te Te Te Te Te Te Te Te Te Se Se Pd Pd Se Se Se Se Pd Pd Se Se Se Se Pd Pd Se Se Se Se Pd Pd Se Se Se Se Pd Pd Se Se Se Se Pd Pd Se Se Se Se Pd Pd Se Se Se Se Pd Pd Se Se Se Se Pd Pd Se Se Se Se Pd Pd Se Se Se Se Pd Pd Se Se Se Se Pd Pd Se Se Se Se Pd Pd Se Se Se Se Pd Pd Se Se Se Se Pd Pd Se Se Se Se Pd Pd Se Se Se Se Pd Pd Se Se Se Se Pd Pd Se Se", "substrate_atoms": 72, "positions_from_the_learned_potential_A": [[-10.65, 5.84, 6.87], [-12.33, 1.9, 7.79], [-10.58, 3.88, 8.9], [-12.83, 5.94, 10.8], [-10.12, 1.98, 11.81], [-12.81, 3.97, 12.83], [-10.57, 0.0, 14.65], [-12.35, 1.98, 15.68], [-10.57, 3.97, 16.7], [-12.81, 0.0, 18.52], [-10.12, 1.98, 19.55], [-12.81, 3.97, 20.57], [-10.57, 0.0, 22.39], [-12.35, 1.98, 23.41], [-10.58, 3.97, 24.44], [-12.8, 0.01, 26.29], [-10.28, 2.1, 27.35], [-12.98, 3.98, 28.38], [-6.18, 5.84, 6.87], [-7.86, 1.9, 7.79], [-6.12, 3.88, 8.9], [-8.36, 5.94, 10.8], [-5.65, 1.98, 11.81], [-8.34, 3.97, 12.83], [-6.11, 0.0, 14.65], [-7.88, 1.98, 15.68], [-6.11, 3.97, 16.7], [-8.34, 0.0, 18.52], [-5.65, 1.98, 19.55], [-8.34, 3.97, 20.57], [-6.11, 0.0, 22.39], [-7.88, 1.98, 23.41], [-6.15, 3.98, 24.45], [-8.45, 0.12, 26.36], [-5.71, 2.12, 27.42], [-8.59, 4.14, 28.38], [-1.72, 5.84, 6.87], [-3.4, 1.9, 7.79], [-1.65, 3.88, 8.9], [-3.89, 5.94, 10.8], [-1.18, 1.98, 11.81], [-3.87, 3.97, 12.83], [-1.64, 0.0, 14.65], [-3.42, 1.98, 15.68], [-1.64, 3.97, 16.7], [-3.87, 0.0, 18.52], [-1.18, 1.98, 19.55], [-3.87, 3.97, 20.57], [-1.64, 0.0, 22.39], [-3.42, 1.98, 23.41], [-1.68, 3.98, 24.45], [-4.03, 0.1, 26.29], [-1.28, 1.93, 27.33], [-3.93, 4.11, 28.31], [-15.12, 5.84, 6.87], [-16.8, 1.9, 7.79], [-15.05, 3.88, 8.9], [-17.29, 5.94, 10.8], [-14.58, 1.98, 11.81], [-17.27, 3.97, 12.83], [-15.04, 0.0, 14.65], [-16.82, 1.98, 15.68], [-15.04, 3.97, 16.7], [-17.27, 0.0, 18.52], [-14.58, 1.98, 19.55], [-17.27, 3.97, 20.57], [-15.04, 0.0, 22.39], [-16.82, 1.98, 23.41], [-15.04, 3.96, 24.43], [-17.36, 5.88, 26.38], [-14.59, 1.95, 27.3], [-17.46, 3.89, 28.4], [-2.94, 5.02, 50.73], [-17.83, 3.41, 50.72], [-15.57, 2.76, 49.98], [-0.68, 5.68, 49.98], [-16.27, 0.44, 49.37], [-1.38, 2.05, 49.37], [-16.3, 3.42, 46.99], [-1.41, 5.02, 46.99], [-15.6, 5.71, 46.33], [-0.71, 2.74, 46.33], [-2.98, 2.04, 45.65], [-0.01, 0.44, 45.64], [-2.99, 5.02, 43.29], [-0.02, 3.41, 43.29], [-15.6, 2.74, 42.61], [-0.72, 5.71, 42.61], [-16.31, 0.46, 41.93], [-1.42, 2.05, 41.92], [-16.31, 3.43, 39.56], [-1.41, 5.04, 39.58], [-15.6, 5.71, 38.89], [-0.71, 2.74, 38.89], [-2.98, 2.04, 38.21], [-0.01, 0.44, 38.2], [-2.99, 5.02, 35.84], [-0.02, 3.41, 35.85], [-15.6, 2.74, 35.16], [-0.72, 5.71, 35.17], [-16.31, 0.45, 34.51], [-1.42, 2.04, 34.49], [-16.32, 3.44, 32.2], [-1.44, 5.04, 32.1], [-15.61, 5.73, 31.55], [-0.72, 2.75, 31.49], [-2.98, 2.03, 30.77], [-17.86, 0.49, 30.81], [-8.9, 5.02, 50.73], [-5.92, 3.41, 50.72], [-3.66, 2.76, 49.98], [-6.64, 5.68, 49.98], [-4.35, 0.44, 49.37], [-7.33, 2.05, 49.37], [-4.39, 3.42, 46.99], [-7.37, 5.02, 46.99], [-3.69, 5.71, 46.33], [-6.67, 2.74, 46.33], [-8.94, 2.04, 45.65], [-5.97, 0.44, 45.64], [-8.94, 5.02, 43.29], [-5.97, 3.41, 43.29], [-3.69, 2.74, 42.61], [-6.67, 5.71, 42.61], [-4.4, 0.46, 41.93], [-7.37, 2.05, 41.92], [-4.39, 3.43, 39.56], [-7.36, 5.04, 39.58], [-3.69, 5.71, 38.89], [-6.67, 2.74, 38.89], [-8.94, 2.04, 38.21], [-5.97, 0.44, 38.2], [-8.94, 5.02, 35.84], [-5.97, 3.41, 35.85], [-3.69, 2.74, 35.16], [-6.67, 5.71, 35.17], [-4.4, 0.45, 34.5], [-7.38, 2.04, 34.51], [-4.38, 3.41, 32.14], [-7.38, 5.0, 32.17], [-3.71, 5.71, 31.42], [-6.66, 2.7, 31.58], [-8.9, 2.01, 30.88], [-6.01, 0.43, 30.78], [-14.85, 5.02, 50.73], [-11.87, 3.41, 50.72], [-9.61, 2.76, 49.98], [-12.59, 5.68, 49.98], [-10.31, 0.44, 49.37], [-13.29, 2.05, 49.37], [-10.34, 3.42, 46.99], [-13.32, 5.02, 46.99], [-9.64, 5.71, 46.33], [-12.62, 2.74, 46.33], [-14.89, 2.04, 45.65], [-11.92, 0.44, 45.64], [-14.9, 5.02, 43.29], [-11.93, 3.41, 43.29], [-9.65, 2.74, 42.61], [-12.63, 5.71, 42.61], [-10.36, 0.46, 41.93], [-13.33, 2.05, 41.92], [-10.35, 3.43, 39.56], [-13.32, 5.04, 39.58], [-9.64, 5.71, 38.89], [-12.62, 2.74, 38.89], [-14.89, 2.04, 38.21], [-11.92, 0.44, 38.2], [-14.9, 5.02, 35.84], [-11.93, 3.41, 35.85], [-9.65, 2.74, 35.16], [-12.63, 5.71, 35.17], [-10.35, 0.44, 34.5], [-13.33, 2.04, 34.49], [-10.38, 3.41, 32.12], [-13.31, 5.04, 32.11], [-9.66, 5.69, 31.48], [-12.64, 2.73, 31.41], [-14.94, 2.06, 30.84], [-11.91, 0.45, 30.72]], "relaxed_positions_A": [[-10.65, 5.84, 6.87], [-12.33, 1.9, 7.79], [-10.58, 3.88, 8.9], [-12.83, 5.94, 10.8], [-10.12, 1.98, 11.81], [-12.81, 3.97, 12.83], [-10.57, 0.0, 14.65], [-12.35, 1.98, 15.68], [-10.57, 3.97, 16.7], [-12.81, 0.0, 18.52], [-10.12, 1.98, 19.55], [-12.81, 3.97, 20.57], [-10.57, 0.0, 22.39], [-12.35, 1.98, 23.41], [-10.58, 3.98, 24.44], [-12.8, 0.01, 26.26], [-10.25, 2.07, 27.32], [-12.97, 4.01, 28.32], [-6.18, 5.84, 6.87], [-7.86, 1.9, 7.79], [-6.12, 3.88, 8.9], [-8.36, 5.94, 10.8], [-5.65, 1.98, 11.81], [-8.34, 3.97, 12.83], [-6.11, 0.0, 14.65], [-7.88, 1.98, 15.68], [-6.11, 3.97, 16.7], [-8.34, 0.0, 18.52], [-5.65, 1.98, 19.55], [-8.34, 3.97, 20.57], [-6.11, 0.0, 22.39], [-7.88, 1.98, 23.41], [-6.14, 3.99, 24.45], [-8.42, 0.12, 26.34], [-5.7, 2.1, 27.41], [-8.57, 4.13, 28.35], [-1.72, 5.84, 6.87], [-3.4, 1.9, 7.79], [-1.65, 3.88, 8.9], [-3.89, 5.94, 10.8], [-1.18, 1.98, 11.81], [-3.87, 3.97, 12.83], [-1.64, 0.0, 14.65], [-3.42, 1.98, 15.68], [-1.64, 3.97, 16.7], [-3.87, 0.0, 18.52], [-1.18, 1.98, 19.55], [-3.87, 3.97, 20.57], [-1.64, 0.0, 22.39], [-3.42, 1.98, 23.41], [-1.67, 3.98, 24.45], [-4.0, 0.11, 26.27], [-1.28, 1.94, 27.3], [-3.92, 4.11, 28.27], [-15.12, 5.84, 6.87], [-16.8, 1.9, 7.79], [-15.05, 3.88, 8.9], [-17.29, 5.94, 10.8], [-14.58, 1.98, 11.81], [-17.27, 3.97, 12.83], [-15.04, 0.0, 14.65], [-16.82, 1.98, 15.68], [-15.04, 3.97, 16.7], [-17.27, 0.0, 18.52], [-14.58, 1.98, 19.55], [-17.27, 3.97, 20.57], [-15.04, 0.0, 22.39], [-16.82, 1.98, 23.41], [-15.04, 3.96, 24.43], [-17.35, 5.9, 26.35], [-14.59, 1.96, 27.26], [-17.45, 3.92, 28.35], [-2.94, 5.02, 50.72], [-17.82, 3.41, 50.72], [-15.57, 2.75, 49.98], [-0.68, 5.68, 49.98], [-16.26, 0.44, 49.37], [-1.37, 2.04, 49.37], [-16.3, 3.42, 46.99], [-1.41, 5.02, 46.99], [-15.59, 5.71, 46.33], [-0.71, 2.73, 46.33], [-2.98, 2.04, 45.65], [-0.01, 0.43, 45.64], [-2.99, 5.01, 43.28], [-0.02, 3.4, 43.29], [-15.6, 2.73, 42.61], [-0.71, 5.7, 42.61], [-16.31, 0.45, 41.93], [-1.41, 2.05, 41.92], [-16.3, 3.42, 39.56], [-1.4, 5.03, 39.57], [-15.59, 5.71, 38.88], [-0.71, 2.73, 38.88], [-2.98, 2.04, 38.21], [-0.01, 0.43, 38.2], [-2.99, 5.01, 35.84], [-0.02, 3.4, 35.84], [-15.6, 2.73, 35.16], [-0.71, 5.7, 35.17], [-16.31, 0.44, 34.5], [-1.42, 2.04, 34.48], [-16.32, 3.43, 32.21], [-1.44, 5.04, 32.11], [-15.61, 5.72, 31.55], [-0.72, 2.73, 31.5], [-2.98, 2.02, 30.78], [-17.85, 0.48, 30.81], [-8.89, 5.02, 50.72], [-5.91, 3.41, 50.72], [-3.65, 2.75, 49.98], [-6.63, 5.68, 49.98], [-4.35, 0.44, 49.37], [-7.33, 2.04, 49.37], [-4.39, 3.42, 46.99], [-7.36, 5.02, 46.99], [-3.68, 5.71, 46.33], [-6.66, 2.73, 46.33], [-8.93, 2.04, 45.65], [-5.96, 0.43, 45.64], [-8.94, 5.01, 43.28], [-5.97, 3.4, 43.29], [-3.69, 2.73, 42.61], [-6.67, 5.7, 42.61], [-4.4, 0.45, 41.93], [-7.37, 2.05, 41.92], [-4.39, 3.42, 39.56], [-7.36, 5.03, 39.57], [-3.68, 5.71, 38.88], [-6.66, 2.73, 38.88], [-8.93, 2.04, 38.21], [-5.96, 0.43, 38.2], [-8.94, 5.01, 35.84], [-5.97, 3.4, 35.84], [-3.69, 2.73, 35.16], [-6.67, 5.7, 35.17], [-4.4, 0.44, 34.49], [-7.38, 2.04, 34.49], [-4.39, 3.4, 32.15], [-7.38, 4.99, 32.19], [-3.71, 5.7, 31.45], [-6.66, 2.69, 31.57], [-8.9, 1.99, 30.86], [-6.0, 0.42, 30.78], [-14.85, 5.02, 50.72], [-11.87, 3.41, 50.72], [-9.61, 2.75, 49.98], [-12.59, 5.68, 49.98], [-10.31, 0.44, 49.37], [-13.28, 2.04, 49.37], [-10.34, 3.42, 46.99], [-13.32, 5.02, 46.99], [-9.64, 5.71, 46.33], [-12.62, 2.73, 46.33], [-14.89, 2.04, 45.65], [-11.92, 0.43, 45.64], [-14.9, 5.01, 43.28], [-11.93, 3.4, 43.29], [-9.64, 2.73, 42.61], [-12.62, 5.7, 42.61], [-10.35, 0.45, 41.93], [-13.32, 2.05, 41.92], [-10.35, 3.42, 39.56], [-13.31, 5.03, 39.57], [-9.64, 5.71, 38.88], [-12.62, 2.73, 38.88], [-14.89, 2.04, 38.21], [-11.92, 0.43, 38.2], [-14.9, 5.01, 35.84], [-11.93, 3.4, 35.84], [-9.64, 2.73, 35.16], [-12.62, 5.7, 35.17], [-10.35, 0.44, 34.49], [-13.33, 2.04, 34.48], [-10.38, 3.39, 32.12], [-13.32, 5.03, 32.12], [-9.66, 5.68, 31.49], [-12.64, 2.71, 31.44], [-14.93, 2.04, 30.82], [-11.91, 0.44, 30.73]], "largest_force_eV_per_A": 0.029}, "notes_on_the_results": {"warnings": ["Alone, the slab of PdSe₂ has states deep in its gap, as a face that isn't fully reconstructed does. Its bare levels, the dipole and the work may therefore be far from a real surface's, and so may the line-up where the crystals hardly bond.", "The comparison with measurements had no search of the whole zone, and took every spin–orbit shift from r²SCAN, so it doesn't test how the edges of Te and PdSe₂ are found here."]}, "run_times": ["structure search with the learned potential PET-MAD and D3 (180 atoms): 237 s on 16 vCPUs (AMD EPYC).", "r²SCAN+rVV10 potentials and edges of a bulk crystal in our DFT code, 2 runs (3 to 12 atoms): 4 to 7 s each on 16 vCPUs (AMD EPYC).", "HSE06 band edges of a bulk crystal in our DFT code, 2 runs (3 to 12 atoms): 7 to 19 s each on 16 vCPUs (AMD EPYC).", "r²SCAN+rVV10 relaxation of a slab in our DFT code, 3 runs (72 to 180 atoms): 124 to 1,521 s each on 16 vCPUs (AMD EPYC, Intel Xeon).", "r²SCAN+rVV10 single point of a slab in our DFT code, 3 runs (72 to 180 atoms): 91 to 1,197 s each on 16 vCPUs (AMD EPYC).", "HSE06 band edges of Te, at listed points and over the zone, in our DFT code (3 atoms): 18 s on 16 vCPUs (AMD EPYC).", "HSE06 band edges of Te over the zone, without and with spin–orbit coupling, each started from r²SCAN, in our DFT code (3 atoms): 130 s on 16 vCPUs (Intel Xeon).", "HSE06 band edges of PdSe₂, at listed points and over the zone, in our DFT code (12 atoms): 21 s on 16 vCPUs (AMD EPYC).", "HSE06 band edges of PdSe₂ over the zone, without and with spin–orbit coupling, each started from r²SCAN, in our DFT code (12 atoms): 339 s on 16 vCPUs (Intel Xeon)."]}